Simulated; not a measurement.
{"formula": "Sr3Zn9In2", "space_group": "Immm", "property": "Bader charges", "method": {"name": "r²SCAN, with Bader's analysis of the density", "program": "our DFT code", "known_error": "In our tests on over 100 crystals, our DFT code's and VASP's mean charges of an element differed by 0.01 e in the median, and by about 0.3 e at most, in perchlorates, where our DFT code's match a calculation with all the electrons."}, "notes": ["Sites are numbered by element in the order of the structure's list, and are given only where an element's atoms differ by 0.05 e or more.", "A Bader charge is not an oxidation state: in a salt it's usually smaller, and in an alloy it also counts how the atoms share the space.", "Our own script averages the atoms' charges, and gives any maximum of the density on a bond between two like atoms of a non-metal or metalloid to those atoms.", "Electrons between the atoms, as in an electride, count as an atom's unless the density has a maximum there."], "structure": {"cell": {"a": 4.562, "b": 9.392, "c": 13.8}, "sites": [["Sr", "2a", 0, 0, 0], ["Sr", "4i", 0, 0, 0.2955], ["Zn", "2d", 0.5, 0, 0.5], ["Zn", "8l", 0, 0.2786, 0.1429], ["Zn", "8l", 0, 0.3607, 0.334], ["In", "4h", 0, 0.1956, 0.5]], "relaxed_in": "r²SCAN", "starting_structure": "a guess, made by putting other elements into a known structure and scaling its cell"}, "values": {"mean_charges_e": {"Sr": 1.32, "Zn": -0.39, "In": -0.21}, "charges_of_unlike_sites_e": {"Sr1": 1.36, "Sr2": 1.3, "Zn1": -0.32, "Zn2": -0.37, "Zn3": -0.44}, "mean_basin_volumes_Å3": {"Sr": 19.0, "Zn": 20.9, "In": 25.4}}, "ground_state": {"method": "r²SCAN", "program": "our DFT code", "energy_above_hull_meV_per_atom": 90, "magnetic_order": "none"}, "run_times": {"this_property": ["Our DFT code, r²SCAN single point with Bader charges (14 atoms, 288 k-points): 12 s on 16 vCPUs (AMD EPYC)."]}}